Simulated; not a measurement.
{"material": "amorphous Si₅₆Mg₃₂Sc₁₂ oxynitride with 28% N", "family": "silicate, aluminate and oxynitride glasses", "design": {"Al": 0, "Mg": 32, "Sr": 0, "La": 0, "Y": 0, "Sc": 12, "Ta": 0, "Ti": 0, "nitrogen": 28}, "nominal_atomic_percent": {"Si": 23.13, "Mg": 13.22, "Sc": 4.96, "O": 42.26, "N": 16.43}, "method": "One small cell of this glass, which a learned potential quenched from the melt. r²SCAN in the DFT code relaxed the atoms without spin, in a cell whose volume the potential had set, and HSE06 was run on the result. A gap lies between a cell's highest filled and lowest empty levels at Γ, so tail and defect states count. The formation energy is from the elements' crystals and O₂ and N₂ molecules, with no correction. The quench is many orders of magnitude faster than any real melt's, and the glass has no hydrogen or pores, so a deposited film may be denser or lighter. This composition may crystallise, unmix or lose nitrogen when it is really melted.", "check_against_measurements": "None of these values has been checked against measurements.", "atoms_in_the_cell": {"Mg": 11, "N": 14, "O": 34, "Sc": 4, "Si": 19}, "shows_crystalline_order": false, "formation_energy_ev_per_atom": -2.41, "r2scan_gap_ev": 3.093, "hse06_gap_ev": 4.27, "relaxation": {"converged": true, "steps": 9, "energy_change_ev": -0.118, "largest_force_left_ev_per_angstrom": 0.047}, "structure_from_the_learned_potential": {"cubic_cell_side_angstrom": 10.023, "positions_angstrom": {"Mg": [[2.805, 3.966, 8.794], [9.678, 10.014, 1.301], [0.338, 7.514, 3.15], [8.426, 1.56, 6.069], [8.272, 4.904, 4.587], [5.847, 2.32, 4.693], [0.242, 2.04, 8.986], [3.217, 7.829, 6.998], [7.188, 0.036, 9.388], [0.16, 9.429, 8.25], [0.511, 1.31, 3.618]], "N": [[4.936, 3.359, 8.249], [7.083, 6.382, 1.418], [7.784, 2.922, 4.429], [0.365, 4.537, 5.225], [2.285, 5.604, 3.572], [1.146, 3.121, 2.796], [4.062, 6.704, 1.432], [4.252, 0.403, 7.479], [4.848, 5.956, 9.28], [1.762, 0.584, 1.663], [1.964, 5.906, 9.414], [6.11, 1.848, 2.441], [9.504, 5.585, 2.911], [6.452, 1.22, 6.548]], "O": [[7.041, 5.467, 7.975], [2.739, 0.541, 4.246], [3.284, 8.226, 9.062], [9.39, 2.829, 7.385], [7.17, 6.539, 5.405], [5.485, 4.27, 1.229], [6.773, 9.295, 1.245], [0.586, 1.761, 5.507], [3.616, 2.529, 1.701], [0.226, 9.349, 4.055], [4.805, 5.488, 6.566], [0.014, 7.219, 5.428], [1.653, 0.719, 8.32], [10.001, 5.642, 7.535], [2.426, 8.177, 2.96], [4.836, 3.843, 3.742], [8.844, 1.259, 2.485], [2.347, 6.217, 6.311], [4.339, 9.733, 2.269], [9.126, 9.494, 6.523], [8.029, 3.702, 1.702], [9.369, 5.357, 0.109], [5.328, 8.528, 5.794], [9.651, 7.646, 8.824], [4.587, 6.741, 4.123], [1.702, 9.015, 6.367], [5.27, 0.728, 0.005], [2.012, 3.316, 7.023], [9.015, 8.244, 1.897], [9.094, 0.504, 9.517], [6.703, 8.81, 7.935], [1.692, 2.84, 0.023], [6.733, 8.196, 3.497], [4.173, 2.479, 5.817]], "Sc": [[7.905, 7.073, 7.404], [2.506, 1.051, 6.231], [3.602, 4.681, 5.257], [3.283, 0.221, 9.381]], "Si": [[3.342, 6.76, 2.98], [5.487, 5.845, 0.872], [2.791, 9.82, 2.826], [1.982, 2.362, 1.565], [0.878, 4.643, 3.429], [7.824, 2.465, 2.799], [5.595, 0.437, 1.569], [0.542, 3.191, 6.32], [7.434, 7.971, 2.033], [5.013, 2.047, 7.204], [0.275, 8.884, 5.574], [8.541, 5.255, 1.524], [5.472, 4.981, 7.976], [0.33, 6.176, 9.108], [0.791, 5.933, 6.134], [4.96, 3.186, 2.273], [5.753, 9.703, 6.917], [5.98, 7.425, 4.715], [3.379, 6.736, 9.802]]}}, "structure_relaxed_by_dft": {"cubic_cell_side_angstrom": 10.023, "positions_angstrom": {"Mg": [[2.79, 3.947, 8.842], [9.655, 0.006, 1.282], [0.319, 7.522, 3.176], [8.426, 1.583, 6.088], [8.282, 4.892, 4.593], [5.861, 2.327, 4.707], [0.218, 2.067, 8.992], [3.184, 7.87, 6.975], [7.186, 0.064, 9.344], [0.159, 9.454, 8.253], [0.482, 1.322, 3.599]], "N": [[4.924, 3.302, 8.305], [7.091, 6.398, 1.395], [7.801, 2.91, 4.418], [0.379, 4.553, 5.222], [2.297, 5.614, 3.561], [1.144, 3.118, 2.823], [4.064, 6.736, 1.415], [4.262, 0.354, 7.475], [4.831, 5.912, 9.276], [1.726, 0.603, 1.694], [1.961, 5.896, 9.43], [6.106, 1.858, 2.431], [9.499, 5.588, 2.908], [6.477, 1.197, 6.626]], "O": [[7.029, 5.391, 7.985], [2.808, 0.507, 4.245], [3.269, 8.209, 9.033], [9.431, 2.836, 7.364], [7.144, 6.548, 5.441], [5.46, 4.309, 1.295], [6.794, 9.318, 1.243], [0.666, 1.785, 5.488], [3.609, 2.526, 1.655], [0.209, 9.365, 4.057], [4.803, 5.374, 6.562], [10.016, 7.243, 5.463], [1.67, 0.741, 8.32], [9.972, 5.664, 7.544], [2.408, 8.186, 2.932], [4.761, 3.78, 3.778], [8.832, 1.268, 2.463], [2.337, 6.227, 6.342], [4.326, 9.748, 2.21], [9.153, 9.573, 6.526], [8.029, 3.709, 1.686], [9.371, 5.371, 0.11], [5.336, 8.553, 5.762], [9.659, 7.666, 8.847], [4.619, 6.779, 4.075], [1.695, 9.031, 6.35], [5.298, 0.718, 9.992], [2.05, 3.389, 7.001], [9.033, 8.25, 1.88], [9.083, 0.529, 9.498], [6.71, 8.745, 7.93], [1.643, 2.854, 0.048], [6.793, 8.196, 3.502], [4.196, 2.438, 5.853]], "Sc": [[7.89, 6.984, 7.44], [2.538, 1.031, 6.194], [3.55, 4.593, 5.304], [3.297, 0.191, 9.339]], "Si": [[3.344, 6.774, 2.968], [5.482, 5.862, 0.878], [2.789, 9.827, 2.803], [1.967, 2.371, 1.574], [0.89, 4.656, 3.416], [7.811, 2.467, 2.78], [5.6, 0.454, 1.538], [0.582, 3.2, 6.311], [7.451, 7.99, 2.014], [5.025, 2.006, 7.246], [0.259, 8.911, 5.577], [8.541, 5.256, 1.518], [5.45, 4.907, 7.997], [0.334, 6.195, 9.123], [0.78, 5.951, 6.148], [4.929, 3.183, 2.291], [5.776, 9.672, 6.927], [5.992, 7.442, 4.701], [3.377, 6.727, 9.794]]}}, "run_times": ["a learned potential's quench at 7 K/ps in LAMMPS, 4 melts to a run, 4 runs (402 atoms): 4,451 to 5,647 s each on 4 vCPUs (AMD EPYC).", "a learned potential's quench of 6 small cells in LAMMPS (82 atoms): 231 s on 4 vCPUs (AMD EPYC).", "r²SCAN relaxation, 6 runs (78 to 82 atoms): 29 to 76 s each on 16 vCPUs (Intel Xeon).", "r²SCAN single point, 6 runs (78 to 82 atoms): 4 to 16 s each on 16 vCPUs (AMD EPYC, Intel Xeon).", "HSE06 single point, 6 runs (78 to 82 atoms): 22 to 38 s each on 16 vCPUs (Intel Xeon)."]}